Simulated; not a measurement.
{"series": "Pairs of Sc on a site of Mg with a defect on a site of Mg in rock-salt MgO, at the charge +1", "what_changes": "the partner", "about": "These values are gathered from the members' own records, and the series may have further members that aren't given here. A pair of members is compared in the methods that have both. The methods disagree on it if two put it in opposite orders, each by more than any stated margin, and it's otherwise too close to tell if one is within that margin. Signs are counted likewise. A percentage is null where the mean size is within the margin. Agreement between methods doesn't show that they're right.", "quantities": [{"quantity": "the relaxation volume with the Fermi level tied to the conduction band's edge, in Å³", "methods_and_checks": ["Plane-wave PAW DFT, from supercells' stresses, with each method on its own lattice. Against measurements, and as a share of their mean size, HSE06 missed the volumes of 12 dopants in Si, Ge, GaAs and diamond by 20% on average, the pressure shifts of 16 levels in Si, Ge, GaAs and InP by 19%, and the traceless dipoles of 6 defects in Si and diamond by 26%, with every clear sign right. Most of those levels' shifts are largely the band's own. No other host was checked, and so no oxide or nitride."], "members": [{"member": "B on a site of Mg", "HSE06": 16.1, "DD-r²SCAN": 16.0, "r²SCAN": 15.7}, {"member": "Li on a site of Mg", "HSE06": 14.8, "DD-r²SCAN": 15.6, "HSEsol": 14.2}, {"member": "Sc on a site of Mg", "HSE06": 19.9, "DD-r²SCAN": 20.4, "r²SCAN": 19.7}, {"member": "Ti on a site of Mg", "HSE06": 17.6, "DD-r²SCAN": 18.6, "r²SCAN": 17.1}, {"member": "a vacancy of Mg", "HSE06": 15.8, "DD-r²SCAN": 16.7, "r²SCAN": 14.2, "HSEsol": 15.0}], "agreement": {"margin": 0.7, "all methods": {"on_each_member's_sign": {"agree": 5, "disagree": 0}, "on_each_pair's_order": {"agree": 8, "disagree": 0, "too_close_to_tell": 2}}, "DD-r²SCAN against HSE06": {"on_each_member's_sign": {"agree": 5, "disagree": 0}, "on_each_pair's_order": {"agree": 8, "disagree": 0, "too_close_to_tell": 2}, "mean_difference": 0.62, "mean_absolute_difference_as_percent_of_the_mean_size": 3.9, "mean_absolute_difference_in_changes_between_members_as_percent_of_their_mean_size": 21.7}, "r²SCAN against HSE06": {"on_each_member's_sign": {"agree": 4, "disagree": 0}, "on_each_pair's_order": {"agree": 5, "disagree": 0, "too_close_to_tell": 1}, "mean_difference": -0.675, "mean_absolute_difference_as_percent_of_the_mean_size": 3.9, "mean_absolute_difference_in_changes_between_members_as_percent_of_their_mean_size": 31.2}, "HSEsol against HSE06": {"on_each_member's_sign": {"agree": 2, "disagree": 0}, "on_each_pair's_order": {"agree": 1, "disagree": 0}, "mean_difference": -0.7, "mean_absolute_difference_as_percent_of_the_mean_size": 4.6, "mean_absolute_difference_in_changes_between_members_as_percent_of_their_mean_size": 20.0}}}]}